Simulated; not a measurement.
{"formula": "BaSr2Au4", "space_group": "Immm", "property": "orbital make-up of the electronic states", "method": {"name": "r²SCAN, with Löwdin's projections of the states", "program": "our DFT code", "known_error": "In our tests on 61 crystals, our DFT code and VASP agreed within 0.05 eV on a centre and 1 point on a share nine times in ten, but another choice of orbitals often changes a share by 10 to 60% of itself, and typically moves a centre by 0.1 eV, or by 0.3 for an early metal's d and 0.7 for a metal's p."}, "notes": ["Our DFT code projects the states on free atoms' orbitals, made orthogonal by Löwdin's method, and our own script averages over energy, so counts and shares are approximate.", "A shell's centre is the mean energy of the middle 80% of its filled states, over all its element's atoms, and its marks are the means around their 10% and 90% points. Its count includes its share of the bonds, so a formally empty shell has one too.", "Energies are from the Fermi level, and states are counted down to −12 eV, or −17 for Ba 5p. A shell may have gaps between its marks, so its centre is a mean and needn't be a level. Weight in a distant band can pull a mark far out, and the centre too.", "Densities of states are of both spins, and are converged to about 5%, except beside narrow peaks and in dips. Those at the Fermi level are averaged over about 0.1 eV, so beside a steep edge they take in its tail.", "The empty d shells of Ba and Sr are projected on for the shares, and not for the counts.", "The d shells of Ba and Sr are wide enough to take in part of the neighbours' states, so their weight at the Fermi level can be too high.", "These states are calculated without spin–orbit coupling, which would split Au 5d and Ba 5p."], "caution": "Some of these results are doubtful; see the notes after them.", "values": {"filled_shells": {"Ba 5p": {"electrons_per_atom": 6.0, "centre_eV": -14.16, "lower_mark_eV": -14.3, "upper_mark_eV": -14.0}, "Au 5d": {"electrons_per_atom": 9.9, "centre_eV": -4.53, "lower_mark_eV": -5.4, "upper_mark_eV": -3.6}}, "states_at_the_fermi_level_per_eV_per_atom": 0.43, "mean_states_per_eV_per_atom_in_ranges_from_the_fermi_level": {"−1.5 to 0 eV": 0.3, "−0.3 to 0 eV": 0.45, "0 to 0.3 eV": 0.39, "0 to 1.5 eV": 0.67}, "shares_at_the_fermi_level_percent": {"Sr 4d": 30, "Ba 5d": 22, "Au 5d": 4, "the rest": 43}, "states_at_the_fermi_level_per_eV_per_atom_of_its_element": {"Ba 5d": 0.65, "Sr 4d": 0.45, "Au 5d": 0.032}}, "structure": {"cell": {"a": 4.285, "b": 4.648, "c": 20.488}, "sites": [["Ba", "2a", 0, 0, 0], ["Sr", "4j", 0.5, 0, 0.3147], ["Au", "4i", 0, 0, 0.4308], ["Au", "4j", 0.5, 0, 0.1536]], "relaxed_in": "r²SCAN", "starting_structure": "a guess, made by putting other elements into another crystal's structure, and relaxing or resizing it with learned potentials"}, "ground_state": {"method": "r²SCAN", "program": "our DFT code", "energy_above_hull_meV_per_atom": 0, "magnetic_order": "none"}, "notes_on_the_results": {"notes": ["Within 1.5 eV of the Fermi level the density of states, per eV and atom and averaged over about 0.1 eV, is highest (0.85) at +0.95 eV. Within 1.5 eV of the Fermi level it is lowest (0.18) at the lower end of that range.", "The rest of the states lies in shells that aren't named, such as most elements' outer s, or in no orbital, as between the atoms. At the Fermi level it is so large that the named shells are a poor description. Most metals' empty p shells aren't projected on, so their neighbours' counts and shares take in part of that weight."]}, "run_times": {"this_property": ["Our DFT code, r²SCAN single point with density of states, 2 runs (7 atoms, 9×9×9 k-mesh, 16×16×16 k-mesh for the density of states): 44 to 57 s each on 16 vCPUs (AMD EPYC).", "Of these, the runs added for the analysis of the shells (methods run: r²SCAN) used 12 vCPU-minutes.", "Of these, the runs added for the analysis of the Fermi level (methods run: r²SCAN) used 15 vCPU-minutes.", "A calculation may also rest on runs that weren't added for it."]}}